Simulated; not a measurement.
{"formula": "CaNiGeSi", "space_group": "Cmcm", "property": "plasma frequency and Fermi velocity", "method": {"name": "r²SCAN", "program": "The DFT code and BoltzTraP2 26.3.1", "known_error": "In our tests on 28 metals, its plasma frequencies missed the measured ones by 13% in the median and were mostly too high, most of all in the magnets Fe and FeSn, at 1.7 and 2.6 times the measured."}, "notes": ["BoltzTraP2 interpolated the bands from 643 irreducible k-points. The sums over the Fermi surface are at 300 K, without spin–orbit coupling. The plasma frequency is Drude's, unscreened. All electrons are taken to have one mean free path λ, which isn't calculated. Correlations that make electrons heavier are left out."], "structure": {"cell": {"a": 4.087, "b": 17.077, "c": 3.958}, "sites": [["Ca", "4c", 0, 0.11, 0.25], ["Ni", "4c", 0, 0.3188, 0.25], ["Ge", "4c", 0, 0.4568, 0.25], ["Si", "4c", 0, 0.7502, 0.25]], "relaxed_in": "r²SCAN", "starting_structure": "a guess, made by putting other elements into another crystal's structure, and relaxing or resizing it with learned potentials"}, "values": {"plasma_frequency_eV": 4.85, "rms_fermi_velocity_1e5_m_per_s": 6.38, "resistivity_times_mean_free_path_1e-16_ohm_m2": 14.0, "lowest_plasma_frequency_eV": 3.84, "highest_plasma_frequency_eV": 5.53, "resistivity_times_mean_free_path_along_best_axis_1e-16_ohm_m2": 10.6, "resistivity_times_mean_free_path_along_worst_axis_1e-16_ohm_m2": 20.5}, "ground_state": {"method": "r²SCAN", "program": "dft", "energy_above_hull_meV_per_atom": 0, "magnetic_order": "none"}, "notes_on_the_results": {"notes": ["The plasma frequency is 5.53 eV along c, 5.02 along a and 3.84 along b, with a root mean square of 4.85. On their own k-mesh, these sums have 0.38 states per eV and atom at the Fermi level.", "The resistivity times λ is 10.6 × 10⁻¹⁶ Ω m² along c, 13.8 along a and 20.5 along b, with a harmonic mean of 14.0."]}, "run_times": {"this_property": ["r²SCAN single point with band energies (8 atoms, 320 k-points, bands at 102 k-points): 14 s on 4 vCPUs (AMD EPYC).", "r²SCAN single point with band energies, 4 runs (8 atoms, 320 k-points): from 9 s (bands at 643 k-points) to 14 s (bands at 320 k-points) on 16 vCPUs (AMD EPYC), summing to 48 s.", "BoltzTraP2, band interpolation and Boltzmann transport, 3 runs (8 atoms, 5 bands): from 7 s (102 irreducible k-points) to 8 s (643 irreducible k-points) on 4 vCPUs (Intel Xeon), summing to 22 s.", "Together these used 15 vCPU-minutes."]}}